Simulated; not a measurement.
{"material": "P-1 HfZrO₄(001) [baddeleyite (001)] on Fm-3m BaTe(100)", "family": "junctions of semiconductors and insulators", "design": {"substrate": "BaTe", "film": "HfZrO4", "fit": 1}, "method": "One abrupt interface between two stoichiometric slabs in vacuum, at 0 K, with the film strained to the substrate. Indices are on the axes of each space group's standard setting. Each crystal was relaxed beforehand in r²SCAN+rVV10 in VASP. The learned potential PET-MAD ranked its faces and endings, and with D3 chose the arrangement, and but for magnetic metals and some other magnets set the film's thinning and inner displacements and each slab's far face, which DFT holds as they are. r²SCAN+rVV10 in our DFT code (PAW, 480 eV, dipole correction) relaxed up to 6 Å on each side of the interface, and the same atoms of each slab alone, for up to three pairs of endings. The values are those of the pair with the highest work of separation less the cost of its two cuts, which is the potential's less what the bare slabs gain in DFT. Band edges are those of the unstrained bulk crystals in HSE06, plus any spin–orbit shift from r²SCAN in VASP, lined up by the atoms' potentials in each slab's middle, and followed to the interface along any field there.", "check_against_measurements": {"summary": "The valence offsets were compared with published measurements on 103 pairs, whatever face was measured, and the conduction offsets on 40, many of them derived from measured gaps. They were 0.91 and 0.93 eV off (root mean square). Half of the valence offsets were within 0.38 eV, but 19 missed by over 1 eV, and the worst by 3.9 eV. Sorted afterwards, those with a face that is said to be made neutral by a partly filled plane, or with a warning of a field, did no better than predicting no change, and those with a gap of over 6 eV were about 1.2 eV off. The work and the dipole are unchecked. About a fifth of the library was added after this comparison: most of its magnets, ordered alloys and semimetals, every crystal of over 24 atoms, and those with Pr, Nd or a noble gas.", "properties": {"valence offset": {"bar": "missed, with a mean error in a change of 0.92 eV, against a bar of 0.35 and 1.76 for predicting no change", "least_change_taken_as_resolved": "0.95 eV"}, "conduction offset": {"bar": "missed, with a mean error in a change of 0.70 eV, against a bar of 0.35 and 1.42 for predicting no change", "least_change_taken_as_resolved": "0.95 eV"}}}, "known_limit": "Our DFT code often warns that a k-mesh, which is shifted off Γ, lacks the crystal's symmetry. For 107 bulk crystals with that warning, the HSE06 gaps were within 0.1 eV of VASP's. Its effect on the slabs is untested.", "warnings": ["HfZrO₄ is a small ordered cell, which stands for a crystal whose mixed atoms are usually disordered. Its gap and band edges may differ from a random one's by a few tenths of an eV.", "Nothing tests how far the two crystals would react in time, or whether this interface could be grown. Other faces, endings or oxygen contents can give very different values."], "caution": "Some of these results are doubtful; see the notes after them.", "substrate": {"formula": "BaTe", "space_group": "Fm-3m", "lattice_lengths_A": [7.02, 7.02, 7.02], "face": "(100)", "cells_in_the_ending": 1, "outer_planes_before_relaxing": "BaTe, BaTe at 3.5 Å", "on_the_relaxed_bare_face": "each element's outermost atom lies at a depth of 0.0 Å for Te and 0.1 Å for Ba", "hse06_gap_eV": 2.04, "r2scan_rvv10_gap_without_spin_orbit_coupling_eV": 1.92, "spin_orbit_coupling_included": true, "bare_ionisation_energy_eV": 4.57, "bare_electron_affinity_eV": 2.53}, "film": {"formula": "HfZrO4", "space_group": "P-1", "lattice_lengths_A": [5.118, 5.194, 5.295], "face": "(001)", "cells_in_the_ending": 1, "outer_planes_before_relaxing": "O, ZrO at 0.8 Å, HfO at 1.6 Å, O₂ at 2.5 Å (the cut goes through a plane of O₂, and leaves it partly filled, with O)", "on_the_relaxed_bare_face": "each element's outermost atom lies at a depth of 0.0 Å for O, 0.9 Å for Zr and 1.2 Å for Hf", "note": "The lattice lengths are the unstrained crystal's, and the bare levels the strained film's.", "hse06_gap_eV": 5.37, "r2scan_rvv10_gap_without_spin_orbit_coupling_eV": 4.29, "spin_orbit_coupling_included": true, "bare_ionisation_energy_eV": 8.37, "bare_electron_affinity_eV": 3.0}, "fit": "1 cell of HfZrO₄(001) on 1 of BaTe(100), with [010] along [011], in 24.6 Å² and 60 atoms; the film is strained by −3.0% and −4.4% in the plane and +3.5% along its normal", "values": {"valence_offset_eV": -2.8, "conduction_offset_eV": 0.53, "work_of_separation_J_per_m2": 0.94, "shortest_distance_across_A": 2.7, "interface_dipole_eV": 0.99, "alignment": "straddling (type I), with the lower conduction edge in BaTe and the higher valence edge in BaTe"}, "standard_errors": {}, "definitions": {"valence_offset_eV": "The film's valence edge less the substrate's.", "conduction_offset_eV": "The film's conduction edge less the substrate's.", "work_of_separation_J_per_m2": "The energy to part the interface into two relaxed slabs, with the film still strained.", "shortest_distance_across_A": "The shortest distance between an atom of the substrate and one of the film.", "interface_dipole_eV": "How far joining raises the film's levels against the substrate's, from where a common vacuum level puts them."}, "search": ["the learned potential PET-MAD, with D3's dispersion, relaxed 32 placings of 2 pairs of endings, and has a work of separation of 1.01 J/m² for this one", "BaTe ends, before relaxing and in one cell of its face, in BaTe, BaTe at 3.5 Å", "HfZrO₄ ends, before relaxing and in one cell of its face, in O, ZrO at 0.8 Å, HfO at 1.6 Å, O₂ at 2.5 Å (the cut goes through a plane of O₂, and leaves it partly filled, with O)", "HfZrO₄'s indices are on its ordered cell's axes, and its (001) is the (001) face of its parent baddeleyite"], "other_endings": ["in the same DFT with HfZrO₄ ending in O, HfO at 0.8 Å, ZrO at 1.5 Å, O₂ at 2.5 Å (the cut goes through a plane of O₂, and leaves it partly filled, with O), which ranks 0.11 J/m² behind: valence offset −2.99 eV, conduction offset +0.34 eV, dipole +0.92 eV and work of separation 0.88 J/m², with a bare ionisation energy of 8.48 eV for HfZrO₄ and O–Ba nearest across (its joined cell's furthest atom, of O, moved 0.63 Å)"], "bonding": "shortest distance across 2.70 Å (O–Ba, the film's atom first); contacts within 1.17 times their covalent radii and 0.7 Å of both atoms' shortest: O–Ba 8.1 per nm² at 2.70–3.04 Å, Zr–Te 4.1 per nm² at 3.08 Å", "structure": {"cell_A": [[4.964, 0.0, 0.0], [0.0, 4.964, 0.0], [0.0, 0.0, 56.0]], "symbols": "Ba Te Ba Te Ba Te Ba Te Ba Te Ba Te O O Zr Hf O O O O Hf Zr O O O O Zr Hf O O O O Hf Zr O O O O Zr Hf O O O O Hf Zr O O O O Zr Hf O O O O Hf Zr O O", "substrate_atoms": 12, "positions_from_the_learned_potential_A": [[2.49, 2.49, 7.58], [0.0, 0.0, 7.5], [0.01, 0.01, 10.98], [2.49, 2.49, 11.0], [2.48, 2.48, 14.5], [0.0, 0.0, 14.5], [0.0, 0.0, 18.01], [2.48, 2.48, 18.01], [2.49, 2.48, 21.52], [0.0, 0.0, 21.49], [0.03, 4.96, 25.08], [2.47, 2.5, 24.92], [1.14, 1.01, 48.5], [3.62, 3.73, 48.27], [2.43, 2.23, 47.6], [4.94, 4.86, 47.29], [1.18, 3.4, 46.7], [3.85, 1.43, 46.38], [1.37, 1.0, 45.85], [4.06, 4.03, 45.43], [0.28, 2.46, 44.92], [2.75, 0.26, 44.51], [1.57, 3.66, 44.05], [3.81, 1.84, 43.55], [1.26, 1.32, 43.2], [3.43, 4.51, 42.55], [2.36, 2.83, 42.22], [4.85, 0.7, 41.77], [0.94, 3.98, 41.42], [3.77, 2.24, 40.77], [1.35, 1.69, 40.52], [4.19, 4.92, 39.86], [0.28, 3.23, 39.52], [2.77, 1.11, 39.07], [1.7, 4.38, 38.73], [3.84, 2.67, 38.07], [1.27, 2.1, 37.81], [3.42, 0.39, 37.15], [2.35, 3.67, 36.81], [4.84, 1.54, 36.36], [0.92, 4.82, 36.02], [3.76, 3.08, 35.37], [1.34, 2.53, 35.11], [4.18, 0.79, 34.45], [0.27, 4.07, 34.11], [2.76, 1.94, 33.67], [1.69, 0.26, 33.33], [3.85, 3.46, 32.68], [1.29, 2.93, 32.31], [3.51, 1.14, 31.8], [2.37, 4.5, 31.39], [4.82, 2.33, 30.94], [1.0, 0.7, 30.5], [3.78, 3.85, 30.07], [1.31, 3.26, 29.41], [3.9, 1.47, 29.07], [0.15, 4.86, 28.72], [2.63, 2.51, 28.02], [1.43, 0.87, 27.56], [4.06, 3.86, 27.35]], "relaxed_positions_A": [[2.49, 2.49, 7.58], [0.0, 0.0, 7.5], [0.01, 0.01, 10.98], [2.49, 2.49, 11.0], [2.48, 2.48, 14.5], [0.0, 0.0, 14.5], [0.0, 0.0, 18.01], [2.48, 2.48, 18.01], [2.47, 2.48, 21.49], [-0.01, -0.0, 21.53], [0.0, 4.96, 25.09], [2.44, 2.49, 24.94], [1.14, 1.03, 48.52], [3.62, 3.75, 48.29], [2.43, 2.24, 47.62], [4.94, 4.88, 47.31], [1.19, 3.42, 46.72], [3.86, 1.45, 46.4], [1.38, 1.02, 45.87], [4.07, 4.05, 45.45], [0.28, 2.48, 44.94], [2.76, 0.28, 44.54], [1.58, 3.68, 44.07], [3.82, 1.86, 43.58], [1.26, 1.34, 43.22], [3.43, 4.53, 42.58], [2.36, 2.85, 42.24], [4.85, 0.72, 41.79], [0.94, 4.0, 41.45], [3.78, 2.26, 40.8], [1.36, 1.71, 40.54], [4.19, 4.93, 39.88], [0.28, 3.25, 39.54], [2.77, 1.13, 39.09], [1.7, 4.4, 38.76], [3.84, 2.69, 38.1], [1.27, 2.12, 37.83], [3.42, 0.41, 37.17], [2.35, 3.69, 36.83], [4.84, 1.56, 36.38], [0.93, 4.84, 36.04], [3.77, 3.1, 35.39], [1.34, 2.55, 35.13], [4.18, 0.81, 34.48], [0.27, 4.09, 34.13], [2.76, 1.96, 33.69], [1.69, 0.28, 33.35], [3.85, 3.48, 32.72], [1.29, 2.94, 32.34], [3.51, 1.17, 31.82], [2.38, 4.51, 31.41], [4.84, 2.34, 30.95], [1.0, 0.69, 30.54], [3.79, 3.86, 30.11], [1.33, 3.25, 29.44], [3.91, 1.48, 29.07], [0.16, 4.86, 28.74], [2.63, 2.5, 28.01], [1.48, 0.83, 27.61], [4.09, 3.84, 27.39]], "largest_force_eV_per_A": 0.037}, "notes_on_the_results": {"warnings": ["In the slab of HfZrO₄, the elements' potentials have shifted from the bulk's by amounts that differ by 0.43 eV, and their mean places its edges.", "HfZrO₄'s bare levels, and so the dipole, are those of its partly filled plane, and may be far from a real surface's. So may the line-up, where the crystals hardly bond."]}, "run_times": ["structure search with the learned potential PET-MAD and D3 (60 atoms): 156 s on 16 vCPUs (AMD EPYC).", "r²SCAN+rVV10 potentials and edges of a bulk crystal in our DFT code, 2 runs (2 to 12 atoms): 6 to 9 s each on 16 vCPUs (AMD EPYC).", "HSE06 band edges of a bulk crystal in our DFT code, 2 runs (2 to 12 atoms): 9 s each on 16 vCPUs (AMD EPYC).", "r²SCAN+rVV10 relaxation of a slab in our DFT code, 5 runs (12 to 60 atoms): 17 to 232 s each on 16 vCPUs (AMD EPYC).", "r²SCAN+rVV10 single point of a slab in our DFT code, 5 runs (12 to 60 atoms): 7 to 40 s each on 16 vCPUs (AMD EPYC)."]}